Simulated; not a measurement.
{"series": "Thermal ALD from Ni(tmeda)Cl2 and AlH3(N(CH3)3)", "what_changes": "the film or its face", "about": "These values are gathered from the members' own records, and the series may have further members that aren't given here. A pair of members is compared in the methods that have both. The methods disagree on it if two put it in opposite orders, each by more than any stated margin, and it's otherwise too close to tell if one is within that margin. Signs are counted likewise. A percentage is null where the mean size is within the margin. Agreement between methods doesn't show that they're right.", "quantities": [{"quantity": "the lowest temperature at which the precursor by itself goes on depositing its metal, or a carbide, nitride, oxide or phosphide of it, in K", "methods_and_checks": ["Our own mean-field simulations of thermal ALD on one face of the film, every 25 °C from 50 to 650 °C, with rate constants from plane-wave DFT: rev-vdW-DF2's structures and vibrations, and each functional's single points. Doses are 10 Pa of the precursor for 2 s and 100 Pa of each co-reactant for 10 s. optB88-vdW is close kin to rev-vdW-DF2, and RPBE has no dispersion, which can give a molecule a false barrier to landing. The model has only the film's own surface and buries free carbon only where a quantity says so, so it can miss the decomposition that ends a real window. It assumes that by-products never return, so that an uphill cycle can run, that a dose of Si or B limits itself, and that just one layer of a compound film can react in a cycle, and mixes freely. It also assumes that H and a co-reactant's own species don't crowd the precursor's, though in DFT's layers they do. Many windows rest on that, so a note gives rev-vdW-DF2's value with shared crowding where it differs. Each cycle has its own list of steps, whose choice can change a carbon-bearing precursor's growth hundreds of times, and decide whether there is any. A full layer can jam, since a step's products need their whole size in it, which can give a false lack of growth. Growth can be very sensitive to those sizes: making one residue 7% smaller cut one cycle's a hundredfold, and giving fragments that differ only in H their own sizes, in place of one, moved some onsets by over 200 K, in several functionals alike. Growth counts as the film's where it's near its composition, the precursor doesn't go on depositing with its residues, and no one foreign solid stays favoured, with over one atom a nm² of its foreign elements on the face, through all the doses (in unlimited growth, the precursor's) of the last cycle, or of most of the last ones where they swing. One usually is after some dose, so a real film may be impure. Growth doesn't count as self-limited where a longer dose of the precursor, or of a co-reactant with Al or Zn, was found to raise the deposit steeply, to several layers. All four functionals put every checked deposition from a halide, a carbonyl or RuO4 too far uphill, by about half of its enthalpy's mean size, so a lack of growth, or etching, may be false even where they agree. This model missed our pass mark against published processes (70% of each outcome right, and temperatures within 50 K, better than guessing their median and 75% in order). So did an earlier version, whose cases guided its changes. It ran at its own doses, on flat faces, and is fitted to no case, but wasn't built blind to any. Growth counted, self-limited or not, at any temperature that the paper tried, unless one foreign solid stayed favoured. The figures are rev-vdW-DF2's. Its new cases are too few for a pass. Of 6 processes that grew the metal, it grew it in 3, but all of those are just old cases with one more dose. In 6 that grew an oxide or a nitride, it grew no metal, but nothing else either. For 7 precursors, its temperatures of decomposition were a mean 219 K from the published ones (42% of the absolute temperature; +162 K with its sign), or 120 K (23%; +40 K) if their carbon can become graphite, against 85 K for guessing their median. Many of the published ones are only upper bounds, and one is disputed. On the old cases, which are no test of the changes, it grew the metal in 19 of the 24 that did (RPBE in 4, and rev-vdW-DF2 in 2 if every adsorbate crowds every other), and wrongly in 3 of the 11 that didn't. It was off by 78 K (16%; +58 K) in 18 lowest reported temperatures of growth, against 47 K for guessing, and by 267 K (50%; +255 K) in 8 of decomposition, or 126 K (24%; +37 K) with graphite, against 86 K. Temperatures outside 50 to 650 °C count as those ends, and without graphite 9 of the 15 precursors didn't decompose below 650 °C. Most of the processes that grew the metal burn the ligands of Ru, Rh or Ir, and none confirms the model's growth from a chloride, or of a silicide or an aluminide. The model also missed our pass mark on published processes for Co, Cu, Ni, Pt, W and four nitrides, with no silicide or aluminide among them. They were listed beforehand, but the model was then changed after runs on closely related cycles, and a few weren't calculated. In rev-vdW-DF2 it grew the metal in 13 of 15 that did (7 if every adsorbate crowds every other, and 4 in RPBE), though two of those were only a Cu precursor's own decomposition. The count stayed at 13 until more of nitrogen's steps were added, which made it 14, but that came after these results had been seen, so the gain is no test. It grew the metal in just 2 of 12 more that had been set aside as poorer tests. It grew a conducting nitride in 2 of 10 that did, and only from 450 °C. Of 28 that gave an oxide, another nitride or nothing, it wrongly grew the conductor in 11 (4 with that crowding), and nothing in 14. With O₂ or O₃ as the only co-reactant, all 12 processes of Co, Cu, Ni and W really gave oxides, but it gave the metal in 7. It was off by a mean 122 K (23% of the absolute temperature; +89 K with its sign) in 11 lowest reported temperatures of growth, most of all on the nitrides, against 79 K for guessing their median. In 11 temperatures of decomposition, many only bounds and none on Cu or Ni, it was off by 264 K (51%; +264 K), or 135 K (26%; +84 K) with graphite, against 66 K. Those figures count as 650 °C the 2 that didn't grow below that, and the 7 that didn't decompose (1 with graphite)."], "members": [{"member": "Ni(111)", "note": "No temperature can be given in r²SCAN+rVV10. With shared crowding, 798 K. The precursor's carbon has no sink in the model's main runs, so any that stays shuts the face, and limits the growth by assumption. A lack of deposition by the precursor alone, or a window's upper end, is therefore no sign that it's stable. In the other limit, if its carbon can also become graphite with no barrier, which may be too easy, the precursor alone first goes on depositing at 500 °C in rev-vdW-DF2. Only bare C atoms and chains become graphite, so any other fragments can jam the face, and delay that by over 100 K. Each functional takes free Ni(tmeda)Cl2 at its own lowest spin, with 0 unpaired electrons in rev-vdW-DF2, but 2 in r²SCAN+rVV10 and 2 in RPBE. On the face they all began from rev-vdW-DF2's spin, so one that favours another may bind it too weakly, by up to several tenths of an eV.", "rev-vdW-DF2": 773.0, "optB88-vdW": 823.0, "RPBE": 623.0}, {"member": "NiAl(100)", "note": "With shared crowding, 648 K. Any metal from the precursor by itself grows at this compound face's rates, though it would soon cover the face, so such growth may be false. As the precursor lands, a ligand already lets go of much of its hold on the metal, so its binding includes that, and its first barriers aren't those of the whole molecule. Whether a search finds such a form is partly chance, and can make similar precursors' binding differ by over 2 eV. The precursor's carbon has no sink in the model's main runs, so any that stays shuts the face, and limits the growth by assumption. A lack of deposition by the precursor alone, or a window's upper end, is therefore no sign that it's stable. In the other limit, if its carbon can also become graphite with no barrier, which may be too easy, the precursor alone first goes on depositing at 350 °C in rev-vdW-DF2. Only bare C atoms and chains become graphite, so any other fragments can jam the face, and delay that by over 100 K. Each functional takes free Ni(tmeda)Cl2 at its own lowest spin, with 0 unpaired electrons in rev-vdW-DF2, but 2 in r²SCAN+rVV10 and 2 in RPBE. On the face they all began from rev-vdW-DF2's spin, so one that favours another may bind it too weakly, by up to several tenths of an eV. Near or below the simulated amounts of C* and N*, DFT's layers rebuild the face or react, so their saturation is unsure, and a real face may go on reacting.", "rev-vdW-DF2": 773.0, "r²SCAN+rVV10": 848.0, "optB88-vdW": 773.0, "RPBE": 848.0}, {"member": "NiAl(110)", "note": "No temperature can be given in rev-vdW-DF2, r²SCAN+rVV10, optB88-vdW and RPBE. With shared crowding, 798 K. The precursor's carbon has no sink in the model's main runs, so any that stays shuts the face, and limits the growth by assumption. A lack of deposition by the precursor alone, or a window's upper end, is therefore no sign that it's stable. In the other limit, if its carbon can also become graphite with no barrier, which may be too easy, the precursor alone first goes on depositing at 425 °C in rev-vdW-DF2. Only bare C atoms and chains become graphite, so any other fragments can jam the face, and delay that by over 100 K. In rev-vdW-DF2 the equations couldn't be integrated at some temperatures up to 400 °C, which count as giving no growth. Each functional takes free Ni(tmeda)Cl2 at its own lowest spin, with 0 unpaired electrons in rev-vdW-DF2, but 2 in r²SCAN+rVV10 and 2 in RPBE. On the face they all began from rev-vdW-DF2's spin, so one that favours another may bind it too weakly, by up to several tenths of an eV."}, {"member": "Ni₂Al₃(10-11)", "note": "No temperature can be given in rev-vdW-DF2, r²SCAN+rVV10, optB88-vdW and RPBE. As the precursor lands, a ligand already lets go of much of its hold on the metal, so its binding includes that, and its first barriers aren't those of the whole molecule. Whether a search finds such a form is partly chance, and can make similar precursors' binding differ by over 2 eV. The precursor's carbon has no sink in the model's main runs, so any that stays shuts the face, and limits the growth by assumption. A lack of deposition by the precursor alone, or a window's upper end, is therefore no sign that it's stable. In the other limit, if its carbon can also become graphite with no barrier, which may be too easy, the precursor alone still stops up to 650 °C in rev-vdW-DF2. Other residues, or fragments that don't reach bare C, can still shut the face, so that is no sign of stability either. Each functional takes free Ni(tmeda)Cl2 at its own lowest spin, with 0 unpaired electrons in rev-vdW-DF2, but 2 in r²SCAN+rVV10 and 2 in RPBE. On the face they all began from rev-vdW-DF2's spin, so one that favours another may bind it too weakly, by up to several tenths of an eV."}], "agreement": {"margin": 25.0, "all methods but RPBE": {"on_each_member's_sign": {"agree": 2, "disagree": 0}, "on_each_pair's_order": {"agree": 0, "disagree": 0, "too_close_to_tell": 1}}, "all methods": {"on_each_member's_sign": {"agree": 2, "disagree": 0}, "on_each_pair's_order": {"agree": 0, "disagree": 1}}, "optB88-vdW against rev-vdW-DF2": {"on_each_member's_sign": {"agree": 2, "disagree": 0}, "on_each_pair's_order": {"agree": 0, "disagree": 0, "too_close_to_tell": 1}, "mean_difference": 25.0, "mean_absolute_difference_as_percent_of_the_mean_size": 3.2, "mean_absolute_difference_in_changes_between_members_as_percent_of_their_mean_size": null}, "RPBE against rev-vdW-DF2": {"on_each_member's_sign": {"agree": 2, "disagree": 0}, "on_each_pair's_order": {"agree": 0, "disagree": 0, "too_close_to_tell": 1}, "mean_difference": -37.5, "mean_absolute_difference_as_percent_of_the_mean_size": 14.6, "mean_absolute_difference_in_changes_between_members_as_percent_of_their_mean_size": null}}}, {"quantity": "the lowest temperature at which one dose of the precursor by itself leaves a C atom a nm² in broken ligands, in K", "methods_and_checks": ["Our own mean-field simulations of thermal ALD on one face of the film, every 25 °C from 50 to 650 °C, with rate constants from plane-wave DFT: rev-vdW-DF2's structures and vibrations, and each functional's single points. Doses are 10 Pa of the precursor for 2 s and 100 Pa of each co-reactant for 10 s. optB88-vdW is close kin to rev-vdW-DF2, and RPBE has no dispersion, which can give a molecule a false barrier to landing. The model has only the film's own surface and buries free carbon only where a quantity says so, so it can miss the decomposition that ends a real window. It assumes that by-products never return, so that an uphill cycle can run, that a dose of Si or B limits itself, and that just one layer of a compound film can react in a cycle, and mixes freely. It also assumes that H and a co-reactant's own species don't crowd the precursor's, though in DFT's layers they do. Many windows rest on that, so a note gives rev-vdW-DF2's value with shared crowding where it differs. Each cycle has its own list of steps, whose choice can change a carbon-bearing precursor's growth hundreds of times, and decide whether there is any. A full layer can jam, since a step's products need their whole size in it, which can give a false lack of growth. Growth can be very sensitive to those sizes: making one residue 7% smaller cut one cycle's a hundredfold, and giving fragments that differ only in H their own sizes, in place of one, moved some onsets by over 200 K, in several functionals alike. Growth counts as the film's where it's near its composition, the precursor doesn't go on depositing with its residues, and no one foreign solid stays favoured, with over one atom a nm² of its foreign elements on the face, through all the doses (in unlimited growth, the precursor's) of the last cycle, or of most of the last ones where they swing. One usually is after some dose, so a real film may be impure. Growth doesn't count as self-limited where a longer dose of the precursor, or of a co-reactant with Al or Zn, was found to raise the deposit steeply, to several layers. All four functionals put every checked deposition from a halide, a carbonyl or RuO4 too far uphill, by about half of its enthalpy's mean size, so a lack of growth, or etching, may be false even where they agree. This model missed our pass mark against published processes (70% of each outcome right, and temperatures within 50 K, better than guessing their median and 75% in order). So did an earlier version, whose cases guided its changes. It ran at its own doses, on flat faces, and is fitted to no case, but wasn't built blind to any. Growth counted, self-limited or not, at any temperature that the paper tried, unless one foreign solid stayed favoured. The figures are rev-vdW-DF2's. Its new cases are too few for a pass. Of 6 processes that grew the metal, it grew it in 3, but all of those are just old cases with one more dose. In 6 that grew an oxide or a nitride, it grew no metal, but nothing else either. For 7 precursors, its temperatures of decomposition were a mean 219 K from the published ones (42% of the absolute temperature; +162 K with its sign), or 120 K (23%; +40 K) if their carbon can become graphite, against 85 K for guessing their median. Many of the published ones are only upper bounds, and one is disputed. On the old cases, which are no test of the changes, it grew the metal in 19 of the 24 that did (RPBE in 4, and rev-vdW-DF2 in 2 if every adsorbate crowds every other), and wrongly in 3 of the 11 that didn't. It was off by 78 K (16%; +58 K) in 18 lowest reported temperatures of growth, against 47 K for guessing, and by 267 K (50%; +255 K) in 8 of decomposition, or 126 K (24%; +37 K) with graphite, against 86 K. Temperatures outside 50 to 650 °C count as those ends, and without graphite 9 of the 15 precursors didn't decompose below 650 °C. Most of the processes that grew the metal burn the ligands of Ru, Rh or Ir, and none confirms the model's growth from a chloride, or of a silicide or an aluminide. The model also missed our pass mark on published processes for Co, Cu, Ni, Pt, W and four nitrides, with no silicide or aluminide among them. They were listed beforehand, but the model was then changed after runs on closely related cycles, and a few weren't calculated. In rev-vdW-DF2 it grew the metal in 13 of 15 that did (7 if every adsorbate crowds every other, and 4 in RPBE), though two of those were only a Cu precursor's own decomposition. The count stayed at 13 until more of nitrogen's steps were added, which made it 14, but that came after these results had been seen, so the gain is no test. It grew the metal in just 2 of 12 more that had been set aside as poorer tests. It grew a conducting nitride in 2 of 10 that did, and only from 450 °C. Of 28 that gave an oxide, another nitride or nothing, it wrongly grew the conductor in 11 (4 with that crowding), and nothing in 14. With O₂ or O₃ as the only co-reactant, all 12 processes of Co, Cu, Ni and W really gave oxides, but it gave the metal in 7. It was off by a mean 122 K (23% of the absolute temperature; +89 K with its sign) in 11 lowest reported temperatures of growth, most of all on the nitrides, against 79 K for guessing their median. In 11 temperatures of decomposition, many only bounds and none on Cu or Ni, it was off by 264 K (51%; +264 K), or 135 K (26%; +84 K) with graphite, against 66 K. Those figures count as 650 °C the 2 that didn't grow below that, and the 7 that didn't decompose (1 with graphite)."], "members": [{"member": "Ni(111)", "note": "With shared crowding, 723 K. The precursor's carbon has no sink in the model's main runs, so any that stays shuts the face, and limits the growth by assumption. A lack of deposition by the precursor alone, or a window's upper end, is therefore no sign that it's stable. In the other limit, if its carbon can also become graphite with no barrier, which may be too easy, the precursor alone first goes on depositing at 500 °C in rev-vdW-DF2. Only bare C atoms and chains become graphite, so any other fragments can jam the face, and delay that by over 100 K. Each functional takes free Ni(tmeda)Cl2 at its own lowest spin, with 0 unpaired electrons in rev-vdW-DF2, but 2 in r²SCAN+rVV10 and 2 in RPBE. On the face they all began from rev-vdW-DF2's spin, so one that favours another may bind it too weakly, by up to several tenths of an eV.", "rev-vdW-DF2": 698.0, "r²SCAN+rVV10": 773.0, "optB88-vdW": 748.0, "RPBE": 423.0}, {"member": "NiAl(100)", "note": "None up to 923 K in RPBE. Perhaps lower in rev-vdW-DF2 and r²SCAN+rVV10. Any metal from the precursor by itself grows at this compound face's rates, though it would soon cover the face, so such growth may be false. As the precursor lands, a ligand already lets go of much of its hold on the metal, so its binding includes that, and its first barriers aren't those of the whole molecule. Whether a search finds such a form is partly chance, and can make similar precursors' binding differ by over 2 eV. The precursor's carbon has no sink in the model's main runs, so any that stays shuts the face, and limits the growth by assumption. A lack of deposition by the precursor alone, or a window's upper end, is therefore no sign that it's stable. In the other limit, if its carbon can also become graphite with no barrier, which may be too easy, the precursor alone first goes on depositing at 350 °C in rev-vdW-DF2. Only bare C atoms and chains become graphite, so any other fragments can jam the face, and delay that by over 100 K. Each functional takes free Ni(tmeda)Cl2 at its own lowest spin, with 0 unpaired electrons in rev-vdW-DF2, but 2 in r²SCAN+rVV10 and 2 in RPBE. On the face they all began from rev-vdW-DF2's spin, so one that favours another may bind it too weakly, by up to several tenths of an eV. Near or below the simulated amounts of C* and N*, DFT's layers rebuild the face or react, so their saturation is unsure, and a real face may go on reacting.", "rev-vdW-DF2": 323.0, "r²SCAN+rVV10": 323.0, "optB88-vdW": 348.0}, {"member": "NiAl(110)", "note": "With shared crowding, 598 K. The precursor's carbon has no sink in the model's main runs, so any that stays shuts the face, and limits the growth by assumption. A lack of deposition by the precursor alone, or a window's upper end, is therefore no sign that it's stable. In the other limit, if its carbon can also become graphite with no barrier, which may be too easy, the precursor alone first goes on depositing at 425 °C in rev-vdW-DF2. Only bare C atoms and chains become graphite, so any other fragments can jam the face, and delay that by over 100 K. In rev-vdW-DF2 the equations couldn't be integrated at some temperatures up to 400 °C, which count as giving no growth. Each functional takes free Ni(tmeda)Cl2 at its own lowest spin, with 0 unpaired electrons in rev-vdW-DF2, but 2 in r²SCAN+rVV10 and 2 in RPBE. On the face they all began from rev-vdW-DF2's spin, so one that favours another may bind it too weakly, by up to several tenths of an eV.", "rev-vdW-DF2": 473.0, "r²SCAN+rVV10": 348.0, "optB88-vdW": 648.0, "RPBE": 898.0}, {"member": "Ni₂Al₃(10-11)", "note": "None up to 923 K in rev-vdW-DF2, r²SCAN+rVV10, optB88-vdW and RPBE. As the precursor lands, a ligand already lets go of much of its hold on the metal, so its binding includes that, and its first barriers aren't those of the whole molecule. Whether a search finds such a form is partly chance, and can make similar precursors' binding differ by over 2 eV. The precursor's carbon has no sink in the model's main runs, so any that stays shuts the face, and limits the growth by assumption. A lack of deposition by the precursor alone, or a window's upper end, is therefore no sign that it's stable. In the other limit, if its carbon can also become graphite with no barrier, which may be too easy, the precursor alone still stops up to 650 °C in rev-vdW-DF2. Other residues, or fragments that don't reach bare C, can still shut the face, so that is no sign of stability either. Each functional takes free Ni(tmeda)Cl2 at its own lowest spin, with 0 unpaired electrons in rev-vdW-DF2, but 2 in r²SCAN+rVV10 and 2 in RPBE. On the face they all began from rev-vdW-DF2's spin, so one that favours another may bind it too weakly, by up to several tenths of an eV."}], "agreement": {"margin": 25.0, "all methods but RPBE": {"on_each_member's_sign": {"agree": 3, "disagree": 0}, "on_each_pair's_order": {"agree": 2, "disagree": 0, "too_close_to_tell": 1}}, "all methods": {"on_each_member's_sign": {"agree": 3, "disagree": 0}, "on_each_pair's_order": {"agree": 1, "disagree": 1, "too_close_to_tell": 1}}, "r²SCAN+rVV10 against rev-vdW-DF2": {"on_each_member's_sign": {"agree": 3, "disagree": 0}, "on_each_pair's_order": {"agree": 2, "disagree": 0, "too_close_to_tell": 1}, "mean_difference": -16.7, "mean_absolute_difference_as_percent_of_the_mean_size": 13.4, "mean_absolute_difference_in_changes_between_members_as_percent_of_their_mean_size": 53.3}, "optB88-vdW against rev-vdW-DF2": {"on_each_member's_sign": {"agree": 3, "disagree": 0}, "on_each_pair's_order": {"agree": 3, "disagree": 0}, "mean_difference": 83.3, "mean_absolute_difference_as_percent_of_the_mean_size": 16.7, "mean_absolute_difference_in_changes_between_members_as_percent_of_their_mean_size": 40.0}, "RPBE against rev-vdW-DF2": {"on_each_member's_sign": {"agree": 2, "disagree": 0}, "on_each_pair's_order": {"agree": 0, "disagree": 1}, "mean_difference": 75.0, "mean_absolute_difference_as_percent_of_the_mean_size": 59.8, "mean_absolute_difference_in_changes_between_members_as_percent_of_their_mean_size": 311.1}}}, {"quantity": "the lowest temperature at which the precursor by itself goes on depositing if its carbon can also become graphite with no barrier, in K", "methods_and_checks": ["Our own mean-field simulations of thermal ALD on one face of the film, every 25 °C from 50 to 650 °C, with rate constants from plane-wave DFT: rev-vdW-DF2's structures and vibrations, and each functional's single points. Doses are 10 Pa of the precursor for 2 s and 100 Pa of each co-reactant for 10 s. optB88-vdW is close kin to rev-vdW-DF2, and RPBE has no dispersion, which can give a molecule a false barrier to landing. The model has only the film's own surface and buries free carbon only where a quantity says so, so it can miss the decomposition that ends a real window. It assumes that by-products never return, so that an uphill cycle can run, that a dose of Si or B limits itself, and that just one layer of a compound film can react in a cycle, and mixes freely. It also assumes that H and a co-reactant's own species don't crowd the precursor's, though in DFT's layers they do. Many windows rest on that, so a note gives rev-vdW-DF2's value with shared crowding where it differs. Each cycle has its own list of steps, whose choice can change a carbon-bearing precursor's growth hundreds of times, and decide whether there is any. A full layer can jam, since a step's products need their whole size in it, which can give a false lack of growth. Growth can be very sensitive to those sizes: making one residue 7% smaller cut one cycle's a hundredfold, and giving fragments that differ only in H their own sizes, in place of one, moved some onsets by over 200 K, in several functionals alike. Growth counts as the film's where it's near its composition, the precursor doesn't go on depositing with its residues, and no one foreign solid stays favoured, with over one atom a nm² of its foreign elements on the face, through all the doses (in unlimited growth, the precursor's) of the last cycle, or of most of the last ones where they swing. One usually is after some dose, so a real film may be impure. Growth doesn't count as self-limited where a longer dose of the precursor, or of a co-reactant with Al or Zn, was found to raise the deposit steeply, to several layers. All four functionals put every checked deposition from a halide, a carbonyl or RuO4 too far uphill, by about half of its enthalpy's mean size, so a lack of growth, or etching, may be false even where they agree. This model missed our pass mark against published processes (70% of each outcome right, and temperatures within 50 K, better than guessing their median and 75% in order). So did an earlier version, whose cases guided its changes. It ran at its own doses, on flat faces, and is fitted to no case, but wasn't built blind to any. Growth counted, self-limited or not, at any temperature that the paper tried, unless one foreign solid stayed favoured. The figures are rev-vdW-DF2's. Its new cases are too few for a pass. Of 6 processes that grew the metal, it grew it in 3, but all of those are just old cases with one more dose. In 6 that grew an oxide or a nitride, it grew no metal, but nothing else either. For 7 precursors, its temperatures of decomposition were a mean 219 K from the published ones (42% of the absolute temperature; +162 K with its sign), or 120 K (23%; +40 K) if their carbon can become graphite, against 85 K for guessing their median. Many of the published ones are only upper bounds, and one is disputed. On the old cases, which are no test of the changes, it grew the metal in 19 of the 24 that did (RPBE in 4, and rev-vdW-DF2 in 2 if every adsorbate crowds every other), and wrongly in 3 of the 11 that didn't. It was off by 78 K (16%; +58 K) in 18 lowest reported temperatures of growth, against 47 K for guessing, and by 267 K (50%; +255 K) in 8 of decomposition, or 126 K (24%; +37 K) with graphite, against 86 K. Temperatures outside 50 to 650 °C count as those ends, and without graphite 9 of the 15 precursors didn't decompose below 650 °C. Most of the processes that grew the metal burn the ligands of Ru, Rh or Ir, and none confirms the model's growth from a chloride, or of a silicide or an aluminide. The model also missed our pass mark on published processes for Co, Cu, Ni, Pt, W and four nitrides, with no silicide or aluminide among them. They were listed beforehand, but the model was then changed after runs on closely related cycles, and a few weren't calculated. In rev-vdW-DF2 it grew the metal in 13 of 15 that did (7 if every adsorbate crowds every other, and 4 in RPBE), though two of those were only a Cu precursor's own decomposition. The count stayed at 13 until more of nitrogen's steps were added, which made it 14, but that came after these results had been seen, so the gain is no test. It grew the metal in just 2 of 12 more that had been set aside as poorer tests. It grew a conducting nitride in 2 of 10 that did, and only from 450 °C. Of 28 that gave an oxide, another nitride or nothing, it wrongly grew the conductor in 11 (4 with that crowding), and nothing in 14. With O₂ or O₃ as the only co-reactant, all 12 processes of Co, Cu, Ni and W really gave oxides, but it gave the metal in 7. It was off by a mean 122 K (23% of the absolute temperature; +89 K with its sign) in 11 lowest reported temperatures of growth, most of all on the nitrides, against 79 K for guessing their median. In 11 temperatures of decomposition, many only bounds and none on Cu or Ni, it was off by 264 K (51%; +264 K), or 135 K (26%; +84 K) with graphite, against 66 K. Those figures count as 650 °C the 2 that didn't grow below that, and the 7 that didn't decompose (1 with graphite)."], "members": [{"member": "Ni(111)", "note": "With shared crowding, 798 K. The precursor's carbon has no sink in the model's main runs, so any that stays shuts the face, and limits the growth by assumption. A lack of deposition by the precursor alone, or a window's upper end, is therefore no sign that it's stable. In the other limit, if its carbon can also become graphite with no barrier, which may be too easy, the precursor alone first goes on depositing at 500 °C in rev-vdW-DF2. Only bare C atoms and chains become graphite, so any other fragments can jam the face, and delay that by over 100 K. Each functional takes free Ni(tmeda)Cl2 at its own lowest spin, with 0 unpaired electrons in rev-vdW-DF2, but 2 in r²SCAN+rVV10 and 2 in RPBE. On the face they all began from rev-vdW-DF2's spin, so one that favours another may bind it too weakly, by up to several tenths of an eV.", "rev-vdW-DF2": 773.0, "r²SCAN+rVV10": 898.0, "optB88-vdW": 773.0, "RPBE": 598.0}, {"member": "NiAl(100)", "note": "With shared crowding, 648 K. Any metal from the precursor by itself grows at this compound face's rates, though it would soon cover the face, so such growth may be false. As the precursor lands, a ligand already lets go of much of its hold on the metal, so its binding includes that, and its first barriers aren't those of the whole molecule. Whether a search finds such a form is partly chance, and can make similar precursors' binding differ by over 2 eV. The precursor's carbon has no sink in the model's main runs, so any that stays shuts the face, and limits the growth by assumption. A lack of deposition by the precursor alone, or a window's upper end, is therefore no sign that it's stable. In the other limit, if its carbon can also become graphite with no barrier, which may be too easy, the precursor alone first goes on depositing at 350 °C in rev-vdW-DF2. Only bare C atoms and chains become graphite, so any other fragments can jam the face, and delay that by over 100 K. Each functional takes free Ni(tmeda)Cl2 at its own lowest spin, with 0 unpaired electrons in rev-vdW-DF2, but 2 in r²SCAN+rVV10 and 2 in RPBE. On the face they all began from rev-vdW-DF2's spin, so one that favours another may bind it too weakly, by up to several tenths of an eV. Near or below the simulated amounts of C* and N*, DFT's layers rebuild the face or react, so their saturation is unsure, and a real face may go on reacting.", "rev-vdW-DF2": 623.0, "r²SCAN+rVV10": 648.0, "optB88-vdW": 623.0, "RPBE": 848.0}, {"member": "NiAl(110)", "note": "With shared crowding, 723 K. The precursor's carbon has no sink in the model's main runs, so any that stays shuts the face, and limits the growth by assumption. A lack of deposition by the precursor alone, or a window's upper end, is therefore no sign that it's stable. In the other limit, if its carbon can also become graphite with no barrier, which may be too easy, the precursor alone first goes on depositing at 425 °C in rev-vdW-DF2. Only bare C atoms and chains become graphite, so any other fragments can jam the face, and delay that by over 100 K. In rev-vdW-DF2 the equations couldn't be integrated at some temperatures up to 400 °C, which count as giving no growth. Each functional takes free Ni(tmeda)Cl2 at its own lowest spin, with 0 unpaired electrons in rev-vdW-DF2, but 2 in r²SCAN+rVV10 and 2 in RPBE. On the face they all began from rev-vdW-DF2's spin, so one that favours another may bind it too weakly, by up to several tenths of an eV.", "rev-vdW-DF2": 698.0, "r²SCAN+rVV10": 773.0, "optB88-vdW": 698.0, "RPBE": 873.0}, {"member": "Ni₂Al₃(10-11)", "note": "No temperature can be given in rev-vdW-DF2, r²SCAN+rVV10, optB88-vdW and RPBE. As the precursor lands, a ligand already lets go of much of its hold on the metal, so its binding includes that, and its first barriers aren't those of the whole molecule. Whether a search finds such a form is partly chance, and can make similar precursors' binding differ by over 2 eV. The precursor's carbon has no sink in the model's main runs, so any that stays shuts the face, and limits the growth by assumption. A lack of deposition by the precursor alone, or a window's upper end, is therefore no sign that it's stable. In the other limit, if its carbon can also become graphite with no barrier, which may be too easy, the precursor alone still stops up to 650 °C in rev-vdW-DF2. Other residues, or fragments that don't reach bare C, can still shut the face, so that is no sign of stability either. Each functional takes free Ni(tmeda)Cl2 at its own lowest spin, with 0 unpaired electrons in rev-vdW-DF2, but 2 in r²SCAN+rVV10 and 2 in RPBE. On the face they all began from rev-vdW-DF2's spin, so one that favours another may bind it too weakly, by up to several tenths of an eV."}], "agreement": {"margin": 25.0, "all methods but RPBE": {"on_each_member's_sign": {"agree": 3, "disagree": 0}, "on_each_pair's_order": {"agree": 3, "disagree": 0}}, "all methods": {"on_each_member's_sign": {"agree": 3, "disagree": 0}, "on_each_pair's_order": {"agree": 0, "disagree": 2, "too_close_to_tell": 1}}, "r²SCAN+rVV10 against rev-vdW-DF2": {"on_each_member's_sign": {"agree": 3, "disagree": 0}, "on_each_pair's_order": {"agree": 3, "disagree": 0}, "mean_difference": 75.0, "mean_absolute_difference_as_percent_of_the_mean_size": 10.7, "mean_absolute_difference_in_changes_between_members_as_percent_of_their_mean_size": 66.7}, "optB88-vdW against rev-vdW-DF2": {"on_each_member's_sign": {"agree": 3, "disagree": 0}, "on_each_pair's_order": {"agree": 3, "disagree": 0}, "mean_difference": 0.0, "mean_absolute_difference_as_percent_of_the_mean_size": 0.0, "mean_absolute_difference_in_changes_between_members_as_percent_of_their_mean_size": 0.0}, "RPBE against rev-vdW-DF2": {"on_each_member's_sign": {"agree": 3, "disagree": 0}, "on_each_pair's_order": {"agree": 0, "disagree": 2, "too_close_to_tell": 1}, "mean_difference": 75.0, "mean_absolute_difference_as_percent_of_the_mean_size": 27.5, "mean_absolute_difference_in_changes_between_members_as_percent_of_their_mean_size": 266.7}}}, {"quantity": "the width of the film's window of self-limited growth up to 400 °C, in K (25 for each temperature in it)", "methods_and_checks": ["Our own mean-field simulations of thermal ALD on one face of the film, every 25 °C from 50 to 650 °C, with rate constants from plane-wave DFT: rev-vdW-DF2's structures and vibrations, and each functional's single points. Doses are 10 Pa of the precursor for 2 s and 100 Pa of each co-reactant for 10 s. optB88-vdW is close kin to rev-vdW-DF2, and RPBE has no dispersion, which can give a molecule a false barrier to landing. The model has only the film's own surface and buries free carbon only where a quantity says so, so it can miss the decomposition that ends a real window. It assumes that by-products never return, so that an uphill cycle can run, that a dose of Si or B limits itself, and that just one layer of a compound film can react in a cycle, and mixes freely. It also assumes that H and a co-reactant's own species don't crowd the precursor's, though in DFT's layers they do. Many windows rest on that, so a note gives rev-vdW-DF2's value with shared crowding where it differs. Each cycle has its own list of steps, whose choice can change a carbon-bearing precursor's growth hundreds of times, and decide whether there is any. A full layer can jam, since a step's products need their whole size in it, which can give a false lack of growth. Growth can be very sensitive to those sizes: making one residue 7% smaller cut one cycle's a hundredfold, and giving fragments that differ only in H their own sizes, in place of one, moved some onsets by over 200 K, in several functionals alike. Growth counts as the film's where it's near its composition, the precursor doesn't go on depositing with its residues, and no one foreign solid stays favoured, with over one atom a nm² of its foreign elements on the face, through all the doses (in unlimited growth, the precursor's) of the last cycle, or of most of the last ones where they swing. One usually is after some dose, so a real film may be impure. Growth doesn't count as self-limited where a longer dose of the precursor, or of a co-reactant with Al or Zn, was found to raise the deposit steeply, to several layers. All four functionals put every checked deposition from a halide, a carbonyl or RuO4 too far uphill, by about half of its enthalpy's mean size, so a lack of growth, or etching, may be false even where they agree. This model missed our pass mark against published processes (70% of each outcome right, and temperatures within 50 K, better than guessing their median and 75% in order). So did an earlier version, whose cases guided its changes. It ran at its own doses, on flat faces, and is fitted to no case, but wasn't built blind to any. Growth counted, self-limited or not, at any temperature that the paper tried, unless one foreign solid stayed favoured. The figures are rev-vdW-DF2's. Its new cases are too few for a pass. Of 6 processes that grew the metal, it grew it in 3, but all of those are just old cases with one more dose. In 6 that grew an oxide or a nitride, it grew no metal, but nothing else either. For 7 precursors, its temperatures of decomposition were a mean 219 K from the published ones (42% of the absolute temperature; +162 K with its sign), or 120 K (23%; +40 K) if their carbon can become graphite, against 85 K for guessing their median. Many of the published ones are only upper bounds, and one is disputed. On the old cases, which are no test of the changes, it grew the metal in 19 of the 24 that did (RPBE in 4, and rev-vdW-DF2 in 2 if every adsorbate crowds every other), and wrongly in 3 of the 11 that didn't. It was off by 78 K (16%; +58 K) in 18 lowest reported temperatures of growth, against 47 K for guessing, and by 267 K (50%; +255 K) in 8 of decomposition, or 126 K (24%; +37 K) with graphite, against 86 K. Temperatures outside 50 to 650 °C count as those ends, and without graphite 9 of the 15 precursors didn't decompose below 650 °C. Most of the processes that grew the metal burn the ligands of Ru, Rh or Ir, and none confirms the model's growth from a chloride, or of a silicide or an aluminide. The model also missed our pass mark on published processes for Co, Cu, Ni, Pt, W and four nitrides, with no silicide or aluminide among them. They were listed beforehand, but the model was then changed after runs on closely related cycles, and a few weren't calculated. In rev-vdW-DF2 it grew the metal in 13 of 15 that did (7 if every adsorbate crowds every other, and 4 in RPBE), though two of those were only a Cu precursor's own decomposition. The count stayed at 13 until more of nitrogen's steps were added, which made it 14, but that came after these results had been seen, so the gain is no test. It grew the metal in just 2 of 12 more that had been set aside as poorer tests. It grew a conducting nitride in 2 of 10 that did, and only from 450 °C. Of 28 that gave an oxide, another nitride or nothing, it wrongly grew the conductor in 11 (4 with that crowding), and nothing in 14. With O₂ or O₃ as the only co-reactant, all 12 processes of Co, Cu, Ni and W really gave oxides, but it gave the metal in 7. It was off by a mean 122 K (23% of the absolute temperature; +89 K with its sign) in 11 lowest reported temperatures of growth, most of all on the nitrides, against 79 K for guessing their median. In 11 temperatures of decomposition, many only bounds and none on Cu or Ni, it was off by 264 K (51%; +264 K), or 135 K (26%; +84 K) with graphite, against 66 K. Those figures count as 650 °C the 2 that didn't grow below that, and the 7 that didn't decompose (1 with graphite)."], "members": [{"member": "Ni(111)", "note": "The precursor's carbon has no sink in the model's main runs, so any that stays shuts the face, and limits the growth by assumption. A lack of deposition by the precursor alone, or a window's upper end, is therefore no sign that it's stable. In the other limit, if its carbon can also become graphite with no barrier, which may be too easy, the precursor alone first goes on depositing at 500 °C in rev-vdW-DF2. Only bare C atoms and chains become graphite, so any other fragments can jam the face, and delay that by over 100 K. AlCl leaves as fast as its vapour pressure in the model allows at 175 to 200 °C in rev-vdW-DF2; 275 °C in r²SCAN+rVV10; 200 to 225 °C in optB88-vdW. That rate is an upper bound, and the pressure can be several powers of ten off, so any etching, onset or end of growth there is unsure. Each functional takes free Ni(tmeda)Cl2 at its own lowest spin, with 0 unpaired electrons in rev-vdW-DF2, but 2 in r²SCAN+rVV10 and 2 in RPBE. On the face they all began from rev-vdW-DF2's spin, so one that favours another may bind it too weakly, by up to several tenths of an eV.", "rev-vdW-DF2": 0.0, "r²SCAN+rVV10": 0.0, "optB88-vdW": 0.0, "RPBE": 0.0}, {"member": "NiAl(100)", "note": "Any metal from the precursor by itself grows at this compound face's rates, though it would soon cover the face, so such growth may be false. As the precursor lands, a ligand already lets go of much of its hold on the metal, so its binding includes that, and its first barriers aren't those of the whole molecule. Whether a search finds such a form is partly chance, and can make similar precursors' binding differ by over 2 eV. The precursor's carbon has no sink in the model's main runs, so any that stays shuts the face, and limits the growth by assumption. A lack of deposition by the precursor alone, or a window's upper end, is therefore no sign that it's stable. In the other limit, if its carbon can also become graphite with no barrier, which may be too easy, the precursor alone first goes on depositing at 350 °C in rev-vdW-DF2. Only bare C atoms and chains become graphite, so any other fragments can jam the face, and delay that by over 100 K. Each functional takes free Ni(tmeda)Cl2 at its own lowest spin, with 0 unpaired electrons in rev-vdW-DF2, but 2 in r²SCAN+rVV10 and 2 in RPBE. On the face they all began from rev-vdW-DF2's spin, so one that favours another may bind it too weakly, by up to several tenths of an eV. In rev-vdW-DF2 at 275 to 400 °C a dose converts or removes nearly all of the main solid in the one layer within reach, so with a deeper reach it might go on. Near or below the simulated amounts of C* and N*, DFT's layers rebuild the face or react, so their saturation is unsure, and a real face may go on reacting.", "rev-vdW-DF2": 0.0, "r²SCAN+rVV10": 0.0, "optB88-vdW": 0.0, "RPBE": 0.0}, {"member": "NiAl(110)", "note": "The precursor's carbon has no sink in the model's main runs, so any that stays shuts the face, and limits the growth by assumption. A lack of deposition by the precursor alone, or a window's upper end, is therefore no sign that it's stable. In the other limit, if its carbon can also become graphite with no barrier, which may be too easy, the precursor alone first goes on depositing at 425 °C in rev-vdW-DF2. Only bare C atoms and chains become graphite, so any other fragments can jam the face, and delay that by over 100 K. In rev-vdW-DF2 the equations couldn't be integrated at some temperatures up to 400 °C, which count as giving no growth. AlCl3 leaves as fast as its vapour pressure in the model allows at 50 to 75 °C in optB88-vdW. That rate is an upper bound, and the pressure can be several powers of ten off, so any etching, onset or end of growth there is unsure. Each functional takes free Ni(tmeda)Cl2 at its own lowest spin, with 0 unpaired electrons in rev-vdW-DF2, but 2 in r²SCAN+rVV10 and 2 in RPBE. On the face they all began from rev-vdW-DF2's spin, so one that favours another may bind it too weakly, by up to several tenths of an eV. At 75 °C in rev-vdW-DF2; 50 and 100 °C in optB88-vdW the cycles don't settle, but swing, and their mean is given. Such swings need the model's uniform layer, and may not be real. In rev-vdW-DF2 at 375 to 400 °C a dose converts or removes nearly all of the main solid in the one layer within reach, so with a deeper reach it might go on.", "rev-vdW-DF2": 0.0, "r²SCAN+rVV10": 0.0, "optB88-vdW": 0.0, "RPBE": 0.0}, {"member": "Ni₂Al₃(10-11)", "note": "As the precursor lands, a ligand already lets go of much of its hold on the metal, so its binding includes that, and its first barriers aren't those of the whole molecule. Whether a search finds such a form is partly chance, and can make similar precursors' binding differ by over 2 eV. The precursor's carbon has no sink in the model's main runs, so any that stays shuts the face, and limits the growth by assumption. A lack of deposition by the precursor alone, or a window's upper end, is therefore no sign that it's stable. In the other limit, if its carbon can also become graphite with no barrier, which may be too easy, the precursor alone still stops up to 650 °C in rev-vdW-DF2. Other residues, or fragments that don't reach bare C, can still shut the face, so that is no sign of stability either. No calculated solid limits how fast AlHCl2 can leave, so that volatility is assumed. AlCl3 leaves as fast as its vapour pressure in the model allows at 50 °C in r²SCAN+rVV10; 50 to 75 °C in optB88-vdW. That rate is an upper bound, and the pressure can be several powers of ten off, so any etching, onset or end of growth there is unsure. Each functional takes free Ni(tmeda)Cl2 at its own lowest spin, with 0 unpaired electrons in rev-vdW-DF2, but 2 in r²SCAN+rVV10 and 2 in RPBE. On the face they all began from rev-vdW-DF2's spin, so one that favours another may bind it too weakly, by up to several tenths of an eV. In rev-vdW-DF2 at 100 to 150 and 200 to 400 °C a dose converts or removes nearly all of the main solid in the one layer within reach, so with a deeper reach it might go on.", "rev-vdW-DF2": 0.0, "r²SCAN+rVV10": 0.0, "optB88-vdW": 0.0, "RPBE": 0.0}], "agreement": {"margin": 25.0, "all methods but RPBE": {"on_each_member's_sign": {"agree": 0, "disagree": 0, "too_close_to_tell": 4}, "on_each_pair's_order": {"agree": 0, "disagree": 0, "too_close_to_tell": 6}}, "all methods": {"on_each_member's_sign": {"agree": 0, "disagree": 0, "too_close_to_tell": 4}, "on_each_pair's_order": {"agree": 0, "disagree": 0, "too_close_to_tell": 6}}, "r²SCAN+rVV10 against rev-vdW-DF2": {"on_each_member's_sign": {"agree": 0, "disagree": 0, "too_close_to_tell": 4}, "on_each_pair's_order": {"agree": 0, "disagree": 0, "too_close_to_tell": 6}, "mean_difference": 0.0, "mean_absolute_difference_as_percent_of_the_mean_size": null, "mean_absolute_difference_in_changes_between_members_as_percent_of_their_mean_size": null}, "optB88-vdW against rev-vdW-DF2": {"on_each_member's_sign": {"agree": 0, "disagree": 0, "too_close_to_tell": 4}, "on_each_pair's_order": {"agree": 0, "disagree": 0, "too_close_to_tell": 6}, "mean_difference": 0.0, "mean_absolute_difference_as_percent_of_the_mean_size": null, "mean_absolute_difference_in_changes_between_members_as_percent_of_their_mean_size": null}, "RPBE against rev-vdW-DF2": {"on_each_member's_sign": {"agree": 0, "disagree": 0, "too_close_to_tell": 4}, "on_each_pair's_order": {"agree": 0, "disagree": 0, "too_close_to_tell": 6}, "mean_difference": 0.0, "mean_absolute_difference_as_percent_of_the_mean_size": null, "mean_absolute_difference_in_changes_between_members_as_percent_of_their_mean_size": null}}}]}